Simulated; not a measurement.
{"material": "Im-3m Ta(100) on Pnna GeAsSe(001)", "family": "metals on semiconductors and insulators", "design": {"substrate": "GeAsSe", "film": "Ta", "fit": 1}, "method": "One abrupt interface between two stoichiometric slabs in vacuum, at 0 K, with the film strained to the substrate. Indices are on the axes of each space group's standard setting. Each crystal was relaxed beforehand in r²SCAN+rVV10 in VASP. The learned potential PET-MAD ranked its faces and endings, and with D3 chose the arrangement, and but for magnetic metals and some other magnets set the film's thinning and inner displacements and each slab's far face, which DFT holds as they are. r²SCAN+rVV10 in our DFT code (PAW, 480 eV, dipole correction) relaxed up to 6 Å on each side of the interface, and the same atoms of each slab alone, for up to three pairs of endings. The values are those of the pair with the highest work of separation less the cost of its two cuts, which is the potential's less what the bare slabs gain in DFT. Band edges are those of the unstrained bulk crystals in HSE06, plus any spin–orbit shift from r²SCAN in VASP, lined up by the atoms' potentials in each slab's middle, and followed to the interface along any field there.", "check_against_measurements": {"summary": "The barriers were compared with published measurements on 249 pairs, whatever face was measured and with a pair's two barriers related by its measured gap, and were 0.45 eV off for electrons and 0.53 for holes (root mean square), with the largest misses on wide gaps. Their differences between two substrates under one metal beat predicting none, though for electrons only narrowly without the gaps of over 5 eV, but those between two metals on one substrate didn't: they were 0.44 eV off against 0.38, though 70% of those measured at 0.2 eV or more had the right sign. The works were compared with those of 62 pairs, mostly from liquid drops on ceramics or glass and then raised by 28% (the median by which the solid metals' calculated surface energies exceed their liquids' measured surface tensions), and were 0.76 J/m² too high on average, most of all on nitrides, SiC and diamond, and their differences were worse than predicting none (1.04 against 0.54 J/m²). The dipole is unchecked. Where two metals' barriers were calculated to differ by 0.65 eV or more, the measured difference was typically a third of that, so a ranking of metals is the calculation's, and may not hold in real contacts. The 25 electron barriers that were calculated at 0.6 eV or less, with 1.5 eV or more for holes, were 0.5 eV too low on average. About a fifth of the library was added after this comparison: most of its magnets, ordered alloys and semimetals, every crystal of over 24 atoms, and those with Pr, Nd or a noble gas. Eleven electron barriers with those metals, seven of them Cr's, were then 0.77 eV off, or 0.43 without Cr on BN, which was 2.2 eV too low. Three more were stopped unfinished.", "properties": {"electron barrier": {"bar": "missed, with an error in a change of substrate of 0.63 eV, against a bar of 0.40 and 1.31 for predicting no change", "least_change_taken_as_resolved": "0.65 eV"}, "hole barrier": {"bar": "missed, with an error in a change of substrate of 0.80 eV, against a bar of 0.40 and 1.71 for predicting no change", "least_change_taken_as_resolved": "0.8 eV"}}, "failed": {"a barrier's change between two metals on one substrate": "an error of 0.44 eV, against a bar of 0.40 and 0.38 for predicting no change", "work of separation": "an error in a change of 1.04 J/m², against a bar of 0.45 and 0.54 for predicting no change"}}, "known_limit": "Against measurements of liquid metals on crystals with a gap, this method's works of separation did worse than predicting no change. They are those of ideal, clean faces, and can be many times the measured ones, above all on diamond, SiC and nitrides.", "warnings": ["Nothing tests how far the two crystals would react in time, or whether this interface could be grown. Other faces, endings or oxygen contents can give very different values."], "caution": "Some of these results are doubtful; see the notes after them.", "substrate": {"formula": "GeAsSe", "space_group": "Pnna", "lattice_lengths_A": [5.091, 10.189, 11.843], "face": "(001)", "cells_in_the_ending": 1, "outer_planes_before_relaxing": "As₂Se₂, Ge₃ at 1.6 Å, Ge at 1.8 Å", "on_the_relaxed_bare_face": "each element's outermost atom lies at a depth of 0.0 Å for Se, 0.3 Å for As and 1.5 Å for Ge", "hse06_gap_eV": 2.28, "r2scan_rvv10_gap_without_spin_orbit_coupling_eV": 1.83, "spin_orbit_coupling_included": true, "bare_ionisation_energy_eV": 6.04, "bare_electron_affinity_eV": 3.76}, "film": {"formula": "Ta", "space_group": "Im-3m", "lattice_lengths_A": [3.294, 3.294, 3.294], "face": "(100)", "cells_in_the_ending": 1, "outer_planes_before_relaxing": "Ta, Ta at 1.6 Å", "note": "The lattice lengths are the unstrained crystal's, and the bare levels the strained film's.", "bare_work_function_eV": 4.14}, "fit": "10 cells of Ta(100) on 2 of GeAsSe(001), with [013] along [100], in 103.7 Å² and 166 atoms; the film is strained by −2.2% and −2.2% in the plane and +3.2% along its normal", "values": {"electron_barrier_eV": 1.21, "hole_barrier_eV": 1.06, "work_of_separation_J_per_m2": 3.21, "shortest_distance_across_A": 2.54, "interface_dipole_eV": -0.84}, "standard_errors": {}, "definitions": {"electron_barrier_eV": "The substrate's conduction edge less the Fermi level.", "hole_barrier_eV": "The Fermi level less the substrate's valence edge.", "work_of_separation_J_per_m2": "The energy to part the interface into two relaxed slabs, with the film still strained.", "shortest_distance_across_A": "The shortest distance between an atom of the substrate and one of the film.", "interface_dipole_eV": "How far joining raises the film's levels against the substrate's, from where a common vacuum level puts them."}, "search": ["the learned potential PET-MAD, with D3's dispersion, relaxed 32 placings, and has a work of separation of 3.29 J/m² for this one", "GeAsSe ends, before relaxing and in one cell of its face, in As₂Se₂, Ge₃ at 1.6 Å, Ge at 1.8 Å"], "other_endings": [], "bonding": "shortest distance across 2.54 Å (Ta–As, the film's atom first); contacts within 1.17 times their covalent radii and 0.7 Å of both atoms' shortest: Ta–As 19.3 per nm² at 2.54–3.03 Å, Ta–Se 16.4 per nm² at 2.55–3.20 Å, Ta–Ge 1.9 per nm² at 3.04–3.08 Å", "structure": {"cell_A": [[10.182, 0.0, 0.0], [0.0, 10.189, 0.0], [0.0, 0.0, 46.08]], "symbols": "Se Se As As Ge Ge Ge Ge As As Se Se Se Se As As Ge Ge Ge Ge As As Se Se Se Se As As Ge Ge Ge Ge As As Se Se Se Se As As Ge Ge Ge Ge As As Se Se Se Se As As Ge Ge Ge Ge As As Se Se Se Se As As Ge Ge Ge Ge As As Se Se Se Se As As Ge Ge Ge Ge As As Se Se Se Se As As Ge Ge Ge Ge As As Se Se Ta Ta Ta Ta Ta Ta Ta Ta Ta Ta Ta Ta Ta Ta Ta Ta Ta Ta Ta Ta Ta Ta Ta Ta Ta Ta Ta Ta Ta Ta Ta Ta Ta Ta Ta Ta Ta Ta Ta Ta Ta Ta Ta Ta Ta Ta Ta Ta Ta Ta Ta Ta Ta Ta Ta Ta Ta Ta Ta Ta Ta Ta Ta Ta Ta Ta Ta Ta Ta Ta", "substrate_atoms": 96, "positions_from_the_learned_potential_A": [[4.74, 1.58, 6.56], [2.9, 8.61, 6.55], [0.4, 5.96, 6.83], [2.15, 4.23, 6.83], [3.82, 10.19, 8.04], [1.52, 7.64, 8.23], [1.03, 2.56, 8.23], [3.82, 5.1, 8.43], [0.41, 9.31, 9.64], [2.15, 0.88, 9.63], [4.72, 3.49, 9.91], [2.92, 6.7, 9.91], [0.36, 6.69, 12.53], [2.18, 3.5, 12.53], [4.69, 0.87, 12.77], [2.95, 9.32, 12.77], [1.27, 5.09, 14.02], [3.6, 2.55, 14.19], [4.04, 7.64, 14.19], [1.27, 0.0, 14.37], [4.69, 4.22, 15.62], [2.95, 5.97, 15.62], [0.36, 8.6, 15.86], [2.18, 1.59, 15.86], [4.73, 1.59, 18.45], [2.91, 8.6, 18.45], [0.4, 5.97, 18.69], [2.15, 4.22, 18.69], [3.82, 0.0, 19.94], [1.5, 7.64, 20.12], [1.05, 2.55, 20.12], [3.82, 5.09, 20.29], [0.4, 9.32, 21.54], [2.15, 0.87, 21.54], [4.73, 3.5, 21.78], [2.91, 6.69, 21.78], [0.46, 6.47, 24.85], [1.98, 3.57, 25.24], [4.68, 0.93, 24.26], [2.95, 9.31, 24.49], [1.85, 5.62, 26.67], [4.09, 2.76, 25.78], [3.7, 7.46, 26.01], [1.03, 10.03, 25.79], [5.6, 5.87, 28.33], [1.81, 8.06, 28.43], [0.67, 0.78, 28.29], [3.65, 1.93, 28.2], [9.83, 1.58, 6.56], [7.99, 8.61, 6.55], [5.49, 5.96, 6.83], [7.24, 4.23, 6.83], [8.91, 10.19, 8.04], [6.61, 7.64, 8.23], [6.12, 2.56, 8.23], [8.91, 5.1, 8.43], [5.5, 9.31, 9.64], [7.24, 0.88, 9.63], [9.81, 3.49, 9.91], [8.02, 6.7, 9.91], [5.46, 6.69, 12.53], [7.27, 3.5, 12.53], [9.78, 0.87, 12.77], [8.04, 9.32, 12.77], [6.36, 5.09, 14.02], [8.69, 2.55, 14.19], [9.13, 7.64, 14.19], [6.36, 0.0, 14.37], [9.78, 4.22, 15.62], [8.04, 5.97, 15.62], [5.46, 8.6, 15.86], [7.27, 1.59, 15.86], [9.82, 1.59, 18.45], [8.0, 8.6, 18.45], [5.49, 5.97, 18.69], [7.24, 4.22, 18.69], [8.91, 0.0, 19.94], [6.59, 7.64, 20.12], [6.14, 2.55, 20.12], [8.91, 5.09, 20.29], [5.49, 9.32, 21.54], [7.24, 0.87, 21.54], [9.82, 3.5, 21.78], [8.0, 6.69, 21.78], [5.32, 6.53, 24.5], [7.89, 4.0, 25.26], [9.61, 1.0, 24.37], [8.11, 9.16, 24.25], [5.76, 4.7, 25.96], [8.35, 1.86, 26.37], [9.53, 8.17, 26.02], [6.58, 0.28, 25.62], [9.84, 3.89, 28.33], [8.78, 7.03, 28.26], [5.61, 9.22, 27.46], [6.61, 2.83, 28.43], [5.71, 0.83, 39.53], [4.69, 8.98, 38.01], [5.71, 0.83, 36.31], [4.7, 8.98, 34.59], [5.74, 0.83, 32.92], [4.71, 8.96, 31.3], [5.62, 0.7, 29.52], [6.73, 7.96, 39.53], [5.71, 5.92, 38.01], [6.73, 7.96, 36.31], [5.72, 5.92, 34.59], [6.76, 7.95, 32.91], [5.75, 5.93, 31.27], [6.71, 8.01, 29.49], [7.75, 4.91, 39.53], [6.73, 2.87, 38.01], [7.75, 4.91, 36.31], [6.73, 2.87, 34.59], [7.77, 4.9, 32.88], [6.72, 2.85, 31.23], [7.76, 4.93, 29.48], [2.66, 10.0, 39.53], [1.64, 7.96, 38.01], [2.66, 10.0, 36.31], [1.64, 7.96, 34.59], [2.64, 10.0, 32.93], [1.63, 7.97, 31.26], [2.72, 10.07, 29.69], [3.67, 6.95, 39.53], [2.66, 4.91, 38.01], [3.68, 6.94, 36.31], [2.66, 4.91, 34.59], [3.68, 6.94, 32.92], [2.63, 4.93, 31.22], [3.73, 6.96, 29.68], [4.69, 3.89, 39.53], [3.68, 1.85, 38.01], [4.7, 3.89, 36.31], [3.68, 1.85, 34.59], [4.7, 3.89, 32.92], [3.68, 1.85, 31.36], [4.6, 3.88, 29.68], [9.78, 8.98, 39.53], [8.77, 6.94, 38.01], [9.79, 8.98, 36.31], [8.77, 6.94, 34.59], [9.78, 8.98, 32.89], [8.79, 6.93, 31.2], [9.79, 9.01, 29.56], [0.62, 5.93, 39.53], [9.78, 3.89, 38.01], [0.62, 5.92, 36.31], [9.79, 3.89, 34.59], [0.61, 5.92, 32.91], [9.77, 3.88, 31.18], [0.72, 5.93, 29.39], [1.64, 2.87, 39.53], [0.62, 0.83, 38.01], [1.64, 2.87, 36.31], [0.62, 0.83, 34.59], [1.6, 2.88, 32.92], [0.6, 0.85, 31.27], [1.65, 2.85, 29.6], [8.76, 1.85, 39.53], [7.75, 10.0, 38.01], [8.77, 1.85, 36.31], [7.75, 10.0, 34.59], [8.76, 1.85, 32.9], [7.75, 10.01, 31.17], [8.75, 1.79, 29.36]], "relaxed_positions_A": [[4.74, 1.58, 6.56], [2.9, 8.61, 6.55], [0.4, 5.96, 6.83], [2.15, 4.23, 6.83], [3.82, 10.19, 8.04], [1.52, 7.64, 8.23], [1.03, 2.56, 8.23], [3.82, 5.1, 8.43], [0.41, 9.31, 9.64], [2.15, 0.88, 9.63], [4.72, 3.49, 9.91], [2.92, 6.7, 9.91], [0.36, 6.69, 12.53], [2.18, 3.5, 12.53], [4.69, 0.87, 12.77], [2.95, 9.32, 12.77], [1.27, 5.09, 14.02], [3.6, 2.55, 14.19], [4.04, 7.64, 14.19], [1.27, 0.0, 14.37], [4.69, 4.22, 15.62], [2.95, 5.97, 15.62], [0.36, 8.6, 15.86], [2.18, 1.59, 15.86], [4.73, 1.59, 18.45], [2.91, 8.6, 18.45], [0.4, 5.97, 18.69], [2.15, 4.22, 18.69], [3.82, 0.0, 19.94], [1.5, 7.64, 20.12], [1.05, 2.55, 20.12], [3.82, 5.09, 20.29], [0.4, 9.32, 21.54], [2.15, 0.87, 21.54], [4.73, 3.5, 21.78], [2.91, 6.69, 21.78], [0.41, 6.42, 24.72], [1.93, 3.5, 25.2], [4.61, 0.85, 24.23], [2.94, 9.22, 24.46], [1.8, 5.6, 26.56], [4.06, 2.73, 25.72], [3.73, 7.42, 25.99], [1.02, 9.97, 25.82], [5.61, 5.91, 28.31], [1.84, 8.09, 28.43], [0.66, 0.78, 28.3], [3.65, 1.97, 28.17], [9.83, 1.58, 6.56], [7.99, 8.61, 6.55], [5.49, 5.96, 6.83], [7.24, 4.23, 6.83], [8.91, 10.19, 8.04], [6.61, 7.64, 8.23], [6.12, 2.56, 8.23], [8.91, 5.1, 8.43], [5.5, 9.31, 9.64], [7.24, 0.88, 9.63], [9.81, 3.49, 9.91], [8.02, 6.7, 9.91], [5.46, 6.69, 12.53], [7.27, 3.5, 12.53], [9.78, 0.87, 12.77], [8.04, 9.32, 12.77], [6.36, 5.09, 14.02], [8.69, 2.55, 14.19], [9.13, 7.64, 14.19], [6.36, 0.0, 14.37], [9.78, 4.22, 15.62], [8.04, 5.97, 15.62], [5.46, 8.6, 15.86], [7.27, 1.59, 15.86], [9.82, 1.59, 18.45], [8.0, 8.6, 18.45], [5.49, 5.97, 18.69], [7.24, 4.22, 18.69], [8.91, 0.0, 19.94], [6.59, 7.64, 20.12], [6.14, 2.55, 20.12], [8.91, 5.09, 20.29], [5.49, 9.32, 21.54], [7.24, 0.87, 21.54], [9.82, 3.5, 21.78], [8.0, 6.69, 21.78], [5.41, 6.57, 24.48], [7.87, 3.91, 25.17], [9.63, 0.93, 24.34], [8.09, 9.15, 24.19], [5.77, 4.7, 25.92], [8.33, 1.81, 26.33], [9.5, 8.1, 25.93], [6.56, 0.25, 25.59], [9.84, 3.91, 28.31], [8.8, 7.12, 28.23], [5.56, 9.25, 27.45], [6.63, 2.86, 28.43], [5.71, 0.86, 39.56], [4.7, 9.01, 38.05], [5.72, 0.86, 36.35], [4.7, 9.01, 34.63], [5.73, 0.87, 32.97], [4.73, 9.01, 31.34], [5.62, 0.72, 29.52], [6.73, 8.0, 39.56], [5.71, 5.96, 38.05], [6.73, 8.0, 36.35], [5.72, 5.96, 34.63], [6.76, 7.98, 32.95], [5.75, 5.95, 31.31], [6.74, 8.07, 29.52], [7.75, 4.94, 39.56], [6.73, 2.9, 38.05], [7.75, 4.94, 36.35], [6.74, 2.9, 34.63], [7.77, 4.93, 32.92], [6.73, 2.87, 31.26], [7.78, 4.97, 29.48], [2.66, 10.04, 39.56], [1.64, 8.0, 38.05], [2.66, 10.03, 36.35], [1.64, 8.0, 34.63], [2.65, 10.03, 32.97], [1.67, 7.99, 31.31], [2.74, 10.1, 29.7], [3.68, 6.98, 39.56], [2.66, 4.94, 38.05], [3.68, 6.98, 36.35], [2.66, 4.94, 34.63], [3.69, 6.97, 32.95], [2.63, 4.94, 31.28], [3.75, 6.97, 29.7], [4.69, 3.92, 39.56], [3.68, 1.88, 38.05], [4.7, 3.92, 36.35], [3.68, 1.88, 34.63], [4.71, 3.92, 32.95], [3.68, 1.89, 31.37], [4.58, 3.92, 29.68], [9.78, 9.02, 39.56], [8.77, 6.98, 38.05], [9.79, 9.01, 36.35], [8.77, 6.98, 34.63], [9.79, 9.0, 32.92], [8.79, 6.96, 31.26], [9.81, 9.04, 29.66], [0.62, 5.96, 39.56], [9.79, 3.92, 38.05], [0.62, 5.96, 36.35], [9.79, 3.92, 34.63], [0.62, 5.96, 32.95], [9.77, 3.92, 31.22], [0.75, 5.96, 29.39], [1.64, 2.9, 39.56], [0.62, 0.86, 38.05], [1.64, 2.9, 36.35], [0.63, 0.86, 34.63], [1.61, 2.9, 32.94], [0.61, 0.88, 31.33], [1.66, 2.89, 29.6], [8.77, 1.88, 39.56], [7.75, 10.03, 38.05], [8.77, 1.88, 36.35], [7.75, 10.03, 34.63], [8.76, 1.89, 32.95], [7.74, 10.04, 31.25], [8.75, 1.8, 29.38]], "largest_force_eV_per_A": 0.072}, "notes_on_the_results": {"warnings": ["The joined cell has rearranged, moving an atom of As in GeAsSe by 2.6 Å, and another search could end elsewhere.", "The crystals have begun to react or mix, and the values include that. These atoms have lost at least half of their shortest bonds to their own crystal, and are bonded to the other: 1 Ge of GeAsSe (from As to Ta), 2 As of GeAsSe (from Ge to Ta), 3 Se of GeAsSe (from Ge to Ta) and 1 As of GeAsSe (from As to Ta)."]}, "run_times": ["structure search with the learned potential PET-MAD and D3 (166 atoms): 385 s on 16 vCPUs (AMD EPYC).", "r²SCAN+rVV10 potentials and edges of a bulk crystal in our DFT code (24 atoms): 32 s on 16 vCPUs (Intel Xeon).", "HSE06 band edges of a bulk crystal in our DFT code (24 atoms): 33 s on 60 vCPUs (Intel Xeon).", "r²SCAN+rVV10 relaxation of a slab in our DFT code, 3 runs (70 to 166 atoms): 50 to 939 s each on 16 vCPUs (AMD EPYC, Intel Xeon).", "r²SCAN+rVV10 single point of a slab in our DFT code (166 atoms): 492 s on 60 vCPUs (Intel Xeon).", "r²SCAN+rVV10 single point of a slab in our DFT code, 2 runs (70 to 96 atoms): 103 to 192 s each on 16 vCPUs (AMD EPYC, Intel Xeon)."]}